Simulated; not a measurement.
{"material": "R-3m RbLaSe₂(0001) on P-3m1 Bi₄GeTe₇(0001)", "family": "junctions of semiconductors and insulators", "design": {"substrate": "Bi4GeTe7", "film": "RbLaSe2", "fit": 1}, "method": "Our DFT code. r²SCAN+rVV10 with PAW at 480 eV and a dipole correction, on two stoichiometric slabs that meet at one interface, in vacuum. A metal's slab is about 12 Å thick, and another's about 18 to 22 Å, or less in the densest crystals. The learned potential PET-MAD, with D3, thins the strained film, relaxes each slab's far face, and searches the placings of a few stored endings. It moves a magnetic metal, and some other magnets, only as a whole, and those thin as a usual metal does. For up to three pairs of endings, DFT then relaxes up to 6 Å on each side of the interface, with the rest of the film rigid, and the same atoms of each slab alone. The values are those of the pair with the highest work of separation less the cost of its two cuts, which is the potential's less what the bare slabs gain in DFT. Band edges are the unstrained bulk crystals' in HSE06, plus spin–orbit shifts from r²SCAN in VASP where an element is as heavy as Cu (in a magnet, only with Se, Br, Te or I). They are lined up by the atoms' potentials in each slab's middle, and followed to the interface along any field there. Where a metal's carriers enter r²SCAN's own bands, they are read just behind the relaxed atoms. The crystals were relaxed once beforehand in VASP's r²SCAN+rVV10, and PET-MAD ranked their faces.", "check_against_measurements": {"summary": "The valence offsets were compared with published measurements on 103 pairs, whatever face was measured, and the conduction offsets on 40, many of them derived from measured gaps. They were 0.91 and 0.93 eV off (root mean square). Half of the valence offsets were within 0.38 eV, but 19 missed by over 1 eV, and the worst by 3.9 eV. Sorted afterwards, those with a face that is said to be made neutral by a partly filled plane, or with a warning of a field, did no better than predicting no change, and those with a gap of over 6 eV were about 1.2 eV off. The work and the dipole are unchecked. About a fifth of the library was added after this comparison: most of its magnets, ordered alloys and semimetals, every crystal of over 24 atoms, and those with Pr, Nd or a noble gas.", "properties": {"valence offset": {"bar": "missed, with a mean error in a change of 0.92 eV, against a bar of 0.35 and 1.76 for predicting no change", "least_change_taken_as_resolved": "0.95 eV"}, "conduction offset": {"bar": "missed, with a mean error in a change of 0.70 eV, against a bar of 0.35 and 1.42 for predicting no change", "least_change_taken_as_resolved": "0.95 eV"}}}, "known_limit": "Our DFT code often warns that a k-mesh, which is shifted off Γ, lacks the crystal's symmetry. For 107 bulk crystals with that warning, the HSE06 gaps were within 0.1 eV of VASP's. Its effect on the slabs is untested.", "no_result": "The band edges of bulk Bi₄GeTe₇ couldn't be calculated, so no DFT was run on the interface. The electrons did not reach self-consistency.", "run_times": ["structure search with the learned potential PET-MAD and D3 (48 atoms): 69 s on 16 vCPUs (AMD EPYC).", "r²SCAN+rVV10 potentials and edges of a bulk crystal in our DFT code, 2 runs (4 to 12 atoms): 5 to 7 s each on 16 vCPUs (AMD EPYC).", "HSE06 band edges of a bulk crystal in our DFT code, 2 runs (4 to 12 atoms): 10 to 29 s each on 16 vCPUs (AMD EPYC)."]}